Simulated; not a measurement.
{"what": "the Se 3d XPS line, atom by atom", "series": ["the Se 3d line in this stack, by the atom's bonds and depth, with typical atoms of the commonest and the most unlike bondings", "the Se 3d line of Se in each bonding at an interface, from that of the monolayer WSe₂ there, by the stack"], "stack": "amorphous HfO₂ on monolayer WSe₂", "model": "The clean cell has 210 atoms and is 13.2 × 11.4 Å in the plane. It repeats 6 Å of monolayer WSe₂ and 14 Å of amorphous HfO₂, with no vacuum. The periodic stack alternates unstrained monolayer WSe₂ with amorphous HfO₂, whose outermost O atoms are 12 Å apart, across van der Waals gaps. Two Se atoms have weak bonds, of 3.2 and 3.3 Å, to exposed Hf. The oxide's faces have 2.7 hydroxyl groups per nm². The oxide was melted and quenched alone, between flat walls, on the learned potential NEP89, and then annealed on the learned potential PET-MAD, while a restraint kept the film from polarising along the normal. This one was chosen from 8 that r²SCAN+rVV10 relaxed, by their energies, gaps, built-in fields and odd coordinations. r²SCAN+rVV10 aged it by keeping whichever of 126 local disturbances lowered it, and relaxed its atoms and its period. It is one model of many possible local structures.", "method": "XPS binding energies by ΔSCF in VASP 6.6.1, with plane waves to 420 eV and PAW potentials, in the screened hybrid HSE06, the meta-GGA r²SCAN and the GGA PBEsol, each self-consistent. A binding energy is the total energy with one core electron taken from one atom, less the ground state's, with the atoms held. The valence electrons relax about the hole. The hole is spherical and has no spin, and the other core electrons are frozen, so there are no multiplets, spin–orbit splittings, satellites or widths. The structures were relaxed beforehand in our DFT code's HSE06 with D3(BJ). The runs have the one k-point (¼, ¼, ¼). The electron leaves the cell, and the hole's periodic images are removed by this study's own solution of Komsa and Pasquarello's model, with the layers' calculated optical permittivities. That leaves a lone hole at its nearest interface, with the thick layer on each side going on for ever, and with any layer of under 8.5 Å between them as it is. No layer has free carriers. That model has 0.9 Å of vacuum on each side of the monolayer, which best fitted the calculated potential about holes in such stacks. The PAW files are H, Hf_sv_GW, O, Se_GW and W_sv_GW. VASP's warning from BRMIX comes once, as a charged cell's run starts from neutral atoms' densities, and is harmless there. Where mixing didn't settle, a run went on by direct minimisation, and any error from FEXCP is that first try's.", "known_errors": "Against measurements, this study's HSE06 values (r²SCAN's at metals) were off on average by 0.32 eV (28.4%) in 55 shifts of atoms at interfaces or defects (with the right sign in 50 of the 51 of 0.3 eV or more), 0.33 eV (12.1%) in 16 shifts between layers (with the right sign in 16 of the 16 of 0.3 eV or more) and 0.42 eV (42% of a typical shift of 1 eV) in 38 lines counted from another element's or from a metal's Fermi level. Our marks are 25% with nine right signs in ten for each of the first two groups, and 0.5 eV for the third. By those, the first misses. Without GeO₂'s values, whose miss led us to change Ge's PAW file, the first group was 0.29 eV (26.6%) off, and the first misses. 49 more measured values have no calculated one. A measured peak's assignment to a bonding is itself often inferred, and some were measured on another shell, as Ga's and Ge's 3d. As a test of the frozen core, HSE06's shifts between gas molecules were set against all-electron ΔSCF in PySCF: Se 3d was, in one shift, 0.06 eV (2%) too small. In r²SCAN, a cell of twice the area moved six shifts in three clean stacks by up to 0.04 eV (4% of a shift of 1 eV), and a 4 × 4 mesh of k-points by up to 0.01. A shift between two layers includes this model's interface dipole. Its error can only be judged from the band offsets, which have the functional's own error too.", "conventions": "A shift is positive where the binding energy is higher, and counts from a layer's mean line in the clean stack: Se 3d from that of the monolayer WSe₂. A mean line is that of the layer's regular inner atoms, with their mean initial state and the mean screening of up to three of them. A shift's initial-state part is that of the core's Kohn–Sham level in the ground state, and its final-state part is the rest, which comes from how the hole is screened. Each binding energy is calculated as a difference from the same line in a gas. A shift uses no measured value. The valence edge of monolayer WSe₂ is the lone sheet's, at the layer's middle in the clean stack, in each functional's own bands, and a crystal's includes spin–orbit coupling. Its distance from this cell's last filled level is our DFT code's, with r²SCAN's for PBEsol. A measurement from the Fermi level is higher by that level's height over the edge. An IAO charge is an atom's charge in our DFT code's intrinsic atomic orbitals, in HSE06, without the hole. Atoms keep their numbers in the clean stack. A depth counts from the plane that divides two layers, which an interface's own atoms can lie on either side of. Interface 1 is monolayer WSe₂ under amorphous HfO₂. Interface 2 is monolayer WSe₂ over amorphous HfO₂.", "mean_lines": [{"line": "Se 3d", "layer": "monolayer WSe₂", "inner_atoms": 30, "of_which_a_hole_counts_in_the_mean": 1, "shift_eV": "the zero", "Se 3d binding energy from the valence edge of monolayer WSe₂, less that of gaseous H₂Se from the vacuum, eV": {"HSE06": -8.44, "r²SCAN": -8.36, "PBEsol": -8.11}, "standard_deviation_of_their_initial_state_shifts_in_PBEsol_eV": 0.1, "slope_of_the_layer's_initial_state_shifts_along_z_in_PBEsol_eV_per_nm": 0.05, "part of the line that is screening by the other layers, in the continuum model, eV": 0.13}], "atoms_with_a_hole": [{"atom": "Se13", "place": "1.6 Å into the monolayer WSe₂ from interface 1", "bonds_angstrom": {"W12": 2.51, "W26": 2.515, "W23": 2.522}, "bond_angles_degrees": [82, 82, 83], "iao_charge": -0.15, "Se 3d shift, eV": {"HSE06": 0.01, "r²SCAN": 0.01, "PBEsol": 0.01}, "parts_of_PBEsol's_shift_eV": {"initial_state": 0.01, "final_state": 0.0}}, {"atom": "Se8", "place": "1.6 Å into the monolayer WSe₂ from interface 2", "bonds_angstrom": {"W20": 2.511, "W17": 2.521, "W6": 2.528, "Hf83": 3.332}, "iao_charge": -0.15, "Se 3d shift, eV": {"HSE06": 0.22, "r²SCAN": 0.22, "PBEsol": 0.21}, "parts_of_PBEsol's_shift_eV": {"initial_state": 0.22, "final_state": -0.01}}], "agreement_of_the_functionals_on_those_shifts": {"margin": 0.1, "all methods": {"on_each_atom's_sign": {"agree": 1, "disagree": 0, "too_close_to_tell": 1}, "on_each_pair's_order": {"agree": 1, "disagree": 0}}, "r²SCAN against HSE06": {"on_each_atom's_sign": {"agree": 1, "disagree": 0, "too_close_to_tell": 1}, "on_each_pair's_order": {"agree": 1, "disagree": 0}, "mean_difference": 0.0, "mean_absolute_difference_as_percent_of_the_mean_size": 0.0, "mean_absolute_difference_in_changes_between_atoms_as_percent_of_their_mean_size": 0.0}, "PBEsol against HSE06": {"on_each_atom's_sign": {"agree": 1, "disagree": 0, "too_close_to_tell": 1}, "on_each_pair's_order": {"agree": 1, "disagree": 0}, "mean_difference": -0.005, "mean_absolute_difference_as_percent_of_the_mean_size": 4.3, "mean_absolute_difference_in_changes_between_atoms_as_percent_of_their_mean_size": 4.8}}, "PBEsol's initial-state shifts of all the Se atoms, with no hole": [{"layer": "monolayer WSe₂", "bonded_to": "three W and one Hf", "atoms": 2, "mean_eV": 0.25, "range_eV": [0.22, 0.27]}, {"layer": "monolayer WSe₂", "bonded_to": "three W", "atoms": 30, "mean_eV": 0.0, "range_eV": [-0.12, 0.29]}], "median minutes for one hole on 32 CPUs, with each functional starting from the last one's orbitals": {"PBEsol": 5.5, "r²SCAN": 6.2, "HSE06": 54.3}, "run_times": ["single points of the ground state in VASP, in PBEsol, then r²SCAN, then HSE06 (210 atoms): 3,666 s on 32 vCPUs (AMD EPYC).", "single points with a core hole in VASP, in PBEsol, then r²SCAN, then HSE06, 2 runs (210 atoms): 3,661 to 4,259 s each on 32 vCPUs (AMD EPYC, Intel Xeon)."]}